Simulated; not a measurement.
{"material": "amorphous Si₄₇Mg₃₁Y₂₂ oxide", "family": "silicate, aluminate and oxynitride glasses", "design": {"Al": 0, "Mg": 31, "Sr": 0, "La": 0, "Y": 22, "Sc": 0, "Ta": 0, "Ti": 0, "nitrogen": 0}, "nominal_atomic_percent": {"Si": 18.22, "Mg": 12.02, "Y": 8.53, "O": 61.24}, "method": "One small cell of this glass, which a learned potential quenched from the melt. r²SCAN in the DFT code relaxed the atoms without spin, in a cell whose volume the potential had set, and HSE06 was run on the result. A gap lies between a cell's highest filled and lowest empty levels at Γ, so tail and defect states count. The formation energy is from the elements' crystals and O₂ and N₂ molecules, with no correction. The quench is many orders of magnitude faster than any real melt's, and the glass has no hydrogen or pores, so a deposited film may be denser or lighter. This composition may crystallise or unmix when it is really melted.", "check_against_measurements": "None of these values has been checked against measurements.", "atoms_in_the_cell": {"Mg": 10, "O": 49, "Si": 15, "Y": 6}, "shows_crystalline_order": false, "formation_energy_ev_per_atom": -3.115, "r2scan_gap_ev": 4.376, "hse06_gap_ev": 5.464, "relaxation": {"converged": true, "steps": 5, "energy_change_ev": -0.073, "largest_force_left_ev_per_angstrom": 0.05}, "structure_from_the_learned_potential": {"cubic_cell_side_angstrom": 10.096, "positions_angstrom": {"Mg": [[3.642, 6.516, 2.606], [6.279, 4.591, 1.824], [1.073, 6.03, 0.1], [6.574, 5.199, 4.796], [1.066, 2.494, 6.17], [9.976, 0.274, 3.929], [5.576, 6.681, 9.719], [7.215, 7.638, 2.671], [3.048, 4.857, 7.336], [3.136, 8.925, 0.407]], "O": [[3.839, 0.148, 3.364], [6.7, 2.731, 1.579], [9.841, 7.508, 5.792], [7.46, 6.843, 4.506], [2.207, 7.356, 1.415], [9.036, 1.809, 0.43], [8.575, 5.035, 6.804], [0.169, 6.589, 2.992], [9.91, 9.677, 8.293], [0.101, 6.202, 8.495], [8.715, 1.803, 3.112], [7.101, 0.282, 1.653], [9.88, 7.653, 0.652], [3.869, 7.54, 9.27], [3.031, 6.769, 6.87], [7.546, 8.481, 6.604], [5.006, 8.69, 7.334], [3.687, 4.021, 5.636], [9.84, 3.522, 8.516], [7.016, 3.257, 4.683], [4.903, 9.937, 0.426], [1.329, 1.611, 7.899], [3.412, 2.778, 0.664], [1.854, 0.274, 10.025], [4.296, 3.662, 8.36], [2.405, 9.159, 7.739], [1.574, 1.319, 4.587], [5.6, 9.168, 4.912], [6.585, 0.804, 6.777], [6.813, 7.946, 0.588], [0.196, 4.579, 1.275], [9.278, 2.151, 5.653], [4.821, 5.086, 0.561], [0.813, 9.236, 2.71], [1.138, 4.593, 6.553], [7.338, 9.913, 9.148], [3.648, 2.608, 3.484], [7.88, 5.629, 2.14], [5.136, 7.917, 2.648], [3.208, 7.807, 4.287], [5.97, 5.025, 6.61], [5.064, 4.911, 3.422], [8.458, 9.124, 4.118], [7.091, 3.264, 8.102], [2.337, 4.716, 9.479], [7.149, 6.019, 8.794], [2.519, 5.15, 3.564], [9.384, 4.215, 3.826], [3.954, 1.277, 5.797]], "Si": [[7.977, 1.698, 1.623], [6.488, 9.523, 0.347], [3.707, 4.188, 4.049], [9.423, 5.21, 2.494], [3.806, 4.07, 9.843], [4.444, 8.743, 3.875], [8.554, 2.895, 4.404], [8.399, 7.955, 5.231], [9.989, 4.858, 7.615], [1.357, 0.086, 8.478], [3.575, 8.013, 7.742], [0.697, 7.861, 1.977], [3.161, 1.282, 4.435], [6.159, 9.389, 6.427], [7.173, 4.849, 7.672]], "Y": [[8.689, 7.879, 8.876], [1.029, 2.702, 0.01], [4.786, 1.564, 1.755], [5.393, 2.721, 6.614], [8.454, 1.493, 8.075], [1.545, 6.575, 5.131]]}}, "structure_relaxed_by_dft": {"cubic_cell_side_angstrom": 10.096, "positions_angstrom": {"Mg": [[3.625, 6.501, 2.59], [6.284, 4.616, 1.826], [1.047, 6.025, 0.102], [6.585, 5.207, 4.814], [1.078, 2.502, 6.163], [9.978, 0.274, 3.914], [5.579, 6.694, 9.703], [7.243, 7.666, 2.685], [3.054, 4.865, 7.337], [3.119, 8.91, 0.409]], "O": [[3.819, 0.124, 3.36], [6.688, 2.744, 1.594], [9.854, 7.536, 5.768], [7.477, 6.839, 4.502], [2.188, 7.341, 1.409], [9.019, 1.804, 0.435], [8.578, 5.037, 6.806], [0.157, 6.606, 3.006], [9.924, 9.678, 8.273], [0.119, 6.217, 8.478], [8.706, 1.804, 3.116], [7.077, 0.295, 1.652], [9.872, 7.648, 0.652], [3.863, 7.544, 9.263], [3.038, 6.769, 6.874], [7.548, 8.468, 6.592], [5.014, 8.69, 7.334], [3.684, 3.997, 5.647], [9.843, 3.538, 8.523], [7.007, 3.253, 4.713], [4.901, 9.923, 0.427], [1.325, 1.625, 7.911], [3.441, 2.777, 0.662], [1.842, 0.255, 10.016], [4.318, 3.701, 8.384], [2.418, 9.173, 7.731], [1.574, 1.316, 4.583], [5.6, 9.151, 4.902], [6.603, 0.8, 6.752], [6.815, 7.952, 0.587], [0.194, 4.57, 1.292], [9.286, 2.155, 5.657], [4.785, 5.125, 0.59], [0.82, 9.244, 2.696], [1.135, 4.603, 6.55], [7.344, 9.914, 9.153], [3.679, 2.598, 3.498], [7.889, 5.646, 2.13], [5.132, 7.905, 2.654], [3.19, 7.796, 4.272], [5.974, 5.014, 6.616], [5.069, 4.907, 3.437], [8.46, 9.116, 4.088], [7.109, 3.255, 8.096], [2.32, 4.702, 9.485], [7.15, 6.008, 8.794], [2.521, 5.129, 3.558], [9.36, 4.218, 3.833], [3.95, 1.248, 5.808]], "Si": [[7.964, 1.708, 1.633], [6.489, 9.523, 0.345], [3.717, 4.184, 4.06], [9.425, 5.217, 2.506], [3.792, 4.086, 9.856], [4.437, 8.72, 3.875], [8.543, 2.896, 4.419], [8.403, 7.961, 5.214], [9.987, 4.869, 7.615], [1.365, 0.091, 8.466], [3.576, 8.026, 7.734], [0.692, 7.861, 1.976], [3.172, 1.268, 4.445], [6.162, 9.379, 6.417], [7.179, 4.841, 7.668]], "Y": [[8.697, 7.881, 8.86], [0.998, 2.707, 0.005], [4.806, 1.548, 1.77], [5.402, 2.725, 6.622], [8.456, 1.485, 8.059], [1.534, 6.562, 5.138]]}}, "run_times": ["a learned potential's quench at 7 K/ps in LAMMPS, 4 melts to a run, 4 runs (400 atoms): 3,030 to 3,081 s each on 4 vCPUs (AMD EPYC).", "a learned potential's quench of 6 small cells in LAMMPS (80 atoms): 273 s on 4 vCPUs (AMD EPYC).", "r²SCAN relaxation, 6 runs (80 atoms): 16 to 39 s each on 16 vCPUs (AMD EPYC, Intel Xeon).", "r²SCAN single point, 6 runs (80 atoms): 5 to 9 s each on 16 vCPUs (AMD EPYC).", "HSE06 single point, 6 runs (80 atoms): 11 to 26 s each on 16 vCPUs (AMD EPYC, Intel Xeon)."]}